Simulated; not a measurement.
{"formula": "K3Ru2Br9", "space_group": "P6_3/m", "property": "orbital make-up of the electronic states", "method": {"name": "r²SCAN+rVV10, with Löwdin's projections of the states", "program": "our DFT code", "known_error": "In our tests on 61 crystals, our DFT code and VASP agreed within 0.05 eV on a centre and 1 point on a share nine times in ten, but another choice of orbitals often changes a share by 10 to 60% of itself, and typically moves a centre by 0.1 eV, or by 0.3 for an early metal's d and 0.7 for a metal's p."}, "notes": ["Our DFT code projects the states on free atoms' orbitals, made orthogonal by Löwdin's method, and our own script averages over energy, so counts and shares are approximate.", "A shell's centre is the mean energy of the middle 80% of its filled states, over all its element's atoms, and its marks are the means around their 10% and 90% points. Its count includes its share of the bonds, so a formally empty shell has one too.", "Energies are from the valence-band top, and states are counted down to −12 eV, or −17 for K 3p and Br 4p. A shell may have gaps between its marks, so its centre is a mean and needn't be a level. Weight in a distant band can pull a mark far out, and the centre too.", "The shares of the highest filled and the lowest empty state are means over any states that are degenerate with them. Those within 0.3 eV can differ, since a flatter band nearby can outweigh that state.", "The rest of the states lies in shells that aren't named, such as most elements' outer s, or in no orbital, as between the atoms. Most metals' empty p shells aren't projected on, so their neighbours' counts and shares take in part of that weight.", "These states are calculated without spin–orbit coupling, which would split Br 4p."], "caution": "The crystal's structure or ground state is in some doubt; see the notes after the results.", "values": {"filled_shells": {"K 3p": {"electrons_per_atom": 6.0, "centre_eV": -13.03, "lower_mark_eV": -13.1, "upper_mark_eV": -13.0}, "Ru 4d": {"electrons_per_atom": 6.8, "centre_eV": -2.2, "lower_mark_eV": -4.7, "upper_mark_eV": -0.1}, "Br 4p": {"electrons_per_atom": 5.4, "centre_eV": -2.62, "lower_mark_eV": -4.6, "upper_mark_eV": -1.0}}, "shares_within_0.3_eV_of_the_valence_band_top_percent": {"Ru 4d": 69, "Br 4p": 30, "the rest": 1}, "shares_within_0.3_eV_of_the_conduction_band_bottom_percent": {"Ru 4d": 75, "Br 4p": 23, "the rest": 2}, "shares_of_the_highest_filled_state_percent": {"Ru 4d": 68, "Br 4p": 31, "the rest": 1}, "shares_of_the_lowest_empty_state_percent": {"Ru 4d": 77, "Br 4p": 20, "the rest": 3}}, "structure": {"cell": {"a": 7.269, "c": 17.561}, "sites": [["K", "2a", 0, 0, 0.25], ["K", "4f", "1/3", "2/3", 0.0621], ["Ru", "4f", "1/3", "2/3", 0.6737], ["Br", "6h", 0.4559, -0.0017, 0.25], ["Br", "12i", 0.1309, 0.3461, 0.5914]], "relaxed_in": "r²SCAN+rVV10", "starting_structure": "a guess, made by putting other elements into another crystal's structure, and relaxing or resizing it with learned potentials"}, "ground_state": {"method": "r²SCAN+rVV10", "program": "our DFT code", "energy_above_hull_meV_per_atom": 0, "magnetic_order": "none"}, "notes_on_the_results": {"notes": ["The highest energy at which K 3p holds most of the states is −12.91 eV, and the next band begins 7.15 eV above that.", "The remaining notes are on the crystal's structure and ground state.", "In r²SCAN+rVV10, a gap as narrow as this crystal's is often half the real one, or less."]}, "run_times": {"this_property": ["Our DFT code, r²SCAN+rVV10 single point with density of states (28 atoms, 75 k-points, 324-point k-mesh for the density of states): 61 s on 16 vCPUs (Intel Xeon)."]}}